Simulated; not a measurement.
{"title": "Ordered monolayers of R–COOH (R = butyl) on bare rutile TiO₂(110)", "method": "Plane-wave PAW DFT in VASP 6.6.1, at 0 K with no vibrations. rev-vdW-DF2 relaxed the structures, and r²SCAN+rVV10, optB88-vdW and BEEF-vdW are single points on those. The three vdW-DFs use VASP's recommended PAW datasets at 500 eV, and r²SCAN+rVV10 harder ones at 600 eV. The single points have real-space projectors, a dipole correction and on a metal a finer mesh of k-points than the relaxations. Smearing is Gaussian, of 0.15 eV on a metal and otherwise 0.03, and energies are extrapolated to none. At each density, rigid molecules with extended chains were packed from random starts, the learned potential PET-MAD-S with D3 relaxed and varied the best of those, and DFT relaxed the lowest few. The free molecule is the lowest of up to four conformers, with its chain extended. A second search on the potential began from the lowest arrangements of the heads and their protons that it had found with ethyl tails.", "known_errors": "This kind of calculation missed our marks against measured monolayers, each of which was compared at its measured density, or else at the one with the lowest energy per molecule. For 33 layers the change of work function was off by 0.5 to 0.6 eV (69 to 87%, by the functional), mostly too negative, which is about as poor as guessing one value. Only 8 of those were measured from a clean face, and there rev-vdW-DF2 was off by 0.4 eV (56%). The tilts of 22 were off by 23° (109%), mostly too large. The thicknesses of 13 were off by 18%, and the densities of 18 by 19%, both mostly too small. The energies are unchecked. A second, harder search of 55 random layers found a packing over 0.1 eV lower for 3 of them, by up to 0.3 eV (16%). It moved their changes of work function, which depend strongly on the packing, by about 0.14 eV (12%) on average, and by up to 1.6 eV. Finer k-points moved 16 layers' energies by at most 0.02 eV (0.3% on average). The layer is a perfect crystal with at most three molecules in its cell, on a flat face. So small a cell can space the heads unevenly, which overstates a layer's crowding. A real layer has disordered chains, domains and pinholes, and may rebuild the face, as thiolates do on Cu, Ag and Au by binding adatoms. The search started from the stated form of the head, with acidic protons free to move, so another form may be lower. No barrier to forming the layer, or to its falling apart, was calculated. The energies leave out the entropy that a gas loses on binding, and any solvent, so they don't by themselves say which density forms. ", "face": {"name": "bare rutile TiO₂(110)", "made": "The slab was cut from the bulk crystal, with 3 trilayers, of which the lowest is held. Its back has split water, which stands in for the crystal below. It keeps the lattice constants of r²SCAN+rVV10, and was relaxed again in each layer's own cell.", "caveat": "Binding on this face swings with the number of layers. On the bare slab, split water is bound about 0.1 eV (8%) more strongly than the mean for six and seven layers, and NH₃ within 2% of it. The slab's highest filled level lies in its lower half, about 0.3 eV inside the upper half's gap."}, "molecule": {"formula": "C₅H₁₀O₂", "smiles": "OC(=O)CCCC", "R": "butyl"}, "equation": "R–COOH → RCOO* + H*", "notation": "* marks what is on the face, and a negative energy is downhill from the clean face and the gas. The H* is on one of the face's anions. A tilt is from the face's normal, and the thickness runs from the clean face's highest atom to each molecule's highest, both other than H, and is averaged over the cell's molecules. The change of work function is that of the vacuum level over the face, against that under the slab. It leaves out band bending.", "layers": [{"molecules_per_nm²": 5.23, "area_per_molecule_Å²": 19.1, "molecules_in_the_cell": 2, "k_points": "3×3", "energy_of_the_equation_per_molecule_eV": {"rev-vdW-DF2": -1.58, "r²SCAN+rVV10": -1.71, "optB88-vdW": -1.83, "BEEF-vdW": -1.18}, "energy_per_area_in_rev-vdW-DF2_eV_per_nm²": -8.3, "change_of_work_function_eV": {"rev-vdW-DF2": -2.05, "r²SCAN+rVV10": -2.08, "optB88-vdW": -2.04, "BEEF-vdW": -1.96}, "tilt_of_each_tail_degrees": [35, 32], "thickness_Å": 6.7, "gauche_bonds_within_the_cell's_tails": 0, "each_molecule's_bonds_to_the_face_Å": ["none", "O–Ti 2.05, O–Ti 2.08"], "packings_relaxed_with_the_potential": 476, "DFT's_other_packings_above_it_eV_per_molecule": [0.03, 0.06], "notes_on_the_results": {"doubts": ["Not every molecule has a bond to the face, going by distances.", "Protons moved as it relaxed. In each cell the molecules have given 1 to the face, where by the equation they give 2. The values are of the relaxed structure."]}}, {"molecules_per_nm²": 3.49, "area_per_molecule_Å²": 28.7, "molecules_in_the_cell": 2, "k_points": "2×3", "energy_of_the_equation_per_molecule_eV": {"rev-vdW-DF2": -1.9, "r²SCAN+rVV10": -2.09, "optB88-vdW": -2.15, "BEEF-vdW": -1.42}, "energy_per_area_in_rev-vdW-DF2_eV_per_nm²": -6.6, "change_of_work_function_eV": {"rev-vdW-DF2": -1.78, "r²SCAN+rVV10": -1.82, "optB88-vdW": -1.77, "BEEF-vdW": -1.7}, "tilt_of_each_tail_degrees": [72, 63], "thickness_Å": 4.4, "gauche_bonds_within_the_cell's_tails": 0, "each_molecule's_bonds_to_the_face_Å": ["O–Ti 2.05, O–Ti 2.06", "O–Ti 2.22"], "packings_relaxed_with_the_potential": 448, "DFT's_other_packings_above_it_eV_per_molecule": [0.02, 0.03, 0.06], "notes_on_the_results": {"doubts": ["Protons moved as it relaxed. In each cell the molecules have given 1 to the face, where by the equation they give 2. The values are of the relaxed structure."]}}, {"molecules_per_nm²": 2.61, "area_per_molecule_Å²": 38.3, "molecules_in_the_cell": 1, "k_points": "3×3", "energy_of_the_equation_per_molecule_eV": {"rev-vdW-DF2": -2.08, "r²SCAN+rVV10": -2.32, "optB88-vdW": -2.35, "BEEF-vdW": -1.58}, "energy_per_area_in_rev-vdW-DF2_eV_per_nm²": -5.4, "change_of_work_function_eV": {"rev-vdW-DF2": -1.4, "r²SCAN+rVV10": -1.42, "optB88-vdW": -1.4, "BEEF-vdW": -1.32}, "tilt_of_each_tail_degrees": [85], "thickness_Å": 3.1, "gauche_bonds_within_the_cell's_tails": 0, "each_molecule's_bonds_to_the_face_Å": ["O–Ti 2.05, O–Ti 2.10"], "packings_relaxed_with_the_potential": 200, "DFT's_other_packings_above_it_eV_per_molecule": [0.01, 0.02]}], "between_the_densities": {"molecules_per_nm²_with_the_lowest_energy_per_molecule": {"rev-vdW-DF2": 2.61, "r²SCAN+rVV10": 2.61, "optB88-vdW": 2.61, "BEEF-vdW": 2.61}, "one_density_is_within_0.05_eV_of_the_lowest_in_every_method": true, "energy_of_each_added_molecule_eV": {"from 2.61 to 3.49 per nm²": {"rev-vdW-DF2": -1.3, "r²SCAN+rVV10": -1.4, "optB88-vdW": -1.5, "BEEF-vdW": -1.0}, "from 3.49 to 5.23 per nm²": {"rev-vdW-DF2": -1.0, "r²SCAN+rVV10": -1.0, "optB88-vdW": -1.2, "BEEF-vdW": -0.7}}, "note": "An added molecule's energy is a small difference between two layers, which magnifies their errors several times."}, "structure_of_one_layer": {"molecules_per_nm²": 3.49, "cell_Å": [[-8.591, 1.743, 0.0], [1.449, -6.973, 0.0], [0.0, 0.0, 36.0]], "atoms_Å": ["O -8.49 1.58 1.39 held", "H -6.45 -4.73 1.00 held", "O -4.30 0.87 2.00 held", "H -3.32 -5.46 1.43 held", "Ti -4.76 -3.49 3.27 held", "Ti -1.66 -5.23 3.27 held", "O -1.94 0.15 3.27 held", "O -2.82 -3.64 3.27 held", "O -4.30 0.87 4.54 held", "O -8.57 1.74 5.31", "Ti -4.28 0.86 6.61", "Ti -3.54 -2.63 6.59", "O -2.40 -4.21 6.56", "O -0.89 -6.26 6.56", "O -8.58 1.73 7.89", "O -4.29 0.87 8.53", "Ti -8.60 1.76 9.74", "Ti -1.73 -5.24 9.89", "O -1.94 0.15 9.89", "O -2.79 -3.64 9.80", "O -4.28 0.88 11.09", "O -4.66 -3.65 1.39 held", "H -4.07 -2.98 1.00 held", "O -0.47 -4.36 2.00 held", "H -0.94 -3.72 1.43 held", "Ti -2.38 -1.74 3.27 held", "Ti 0.72 -3.49 3.27 held", "O -6.70 -3.33 3.27 held", "O -0.44 -1.90 3.27 held", "O -0.47 -4.36 4.54 held", "O -4.74 -3.49 5.31", "Ti -0.45 -4.37 6.64", "Ti -1.18 -0.89 6.52", "O -0.01 -2.46 6.54", "O -7.10 -2.78 6.55", "O -4.75 -3.51 7.87", "O -0.45 -4.34 8.54", "Ti -4.76 -3.49 9.81", "Ti -7.82 -1.68 9.83", "O -6.68 -3.32 9.89", "O -0.45 -1.88 9.97", "O -0.42 -4.41 11.17", "O -2.28 -1.90 1.39 held", "H -1.69 -1.24 1.00 held", "O -6.68 -0.87 2.00 held", "H -7.15 -0.23 1.43 held", "Ti 0.00 0.00 3.27 held", "Ti -5.49 0.00 3.27 held", "O -4.32 -1.59 3.27 held", "O -5.20 -5.38 3.27 held", "O -6.68 -0.87 4.54 held", "O -2.37 -1.75 5.31", "Ti -6.67 -0.86 6.59", "Ti -5.93 -4.34 6.51", "O -6.23 1.02 6.55", "O -4.73 -1.04 6.56", "O -2.36 -1.74 7.87", "O -6.70 -0.86 8.53", "Ti -2.39 -1.72 9.82", "Ti -5.46 0.00 9.98", "O -4.33 -1.59 9.79", "O -5.22 -5.36 9.95", "O -6.69 -0.86 11.10", "O -2.67 -1.94 11.85", "C -3.54 -2.66 12.44", "O -4.48 -3.31 11.85", "C -3.44 -2.77 13.94", "C -3.29 -1.41 14.63", "C -4.52 -0.53 14.48", "C -4.42 0.76 15.29", "H -2.56 -3.41 14.13", "H -4.33 -3.30 14.31", "H -3.08 -1.59 15.70", "H -2.41 -0.90 14.21", "H -4.67 -0.28 13.41", "H -5.42 -1.09 14.79", "H -5.32 1.38 15.17", "H -4.29 0.55 16.36", "H -3.56 1.36 14.96", "O -7.42 0.52 13.07", "C -8.20 1.57 12.99", "O -8.73 2.00 11.95", "C -8.41 2.22 14.33", "C -9.08 3.59 14.33", "C -9.17 4.15 15.75", "C -9.84 5.52 15.82", "H -7.43 2.27 14.83", "H -9.00 1.51 14.94", "H -8.52 4.29 13.68", "H -10.10 3.52 13.90", "H -9.73 3.43 16.39", "H -8.15 4.21 16.18", "H -9.86 5.91 16.85", "H -9.30 6.25 15.19", "H -10.88 5.48 15.46", "H 0.08 -5.07 11.71", "H -7.21 -0.00 12.18"]}, "run_times": ["rev-vdW-DF2 relaxation of a molecule in VASP, with the learned potential PET-MAD-S choosing the steps, 2 runs (17 atoms): 191 to 204 s each on 32 vCPUs (AMD EPYC).", "single points of a molecule in VASP, in rev-vdW-DF2, optB88-vdW, BEEF-vdW (17 atoms): 233 s on 32 vCPUs (AMD EPYC).", "single points of a molecule in VASP, in r²SCAN+rVV10 (17 atoms): 247 s on 32 vCPUs (Intel Xeon).", "search over packings with the learned potential PET-MAD-S and D3, 12 runs (64 to 97 atoms): 442 to 1,411 s each on 32 vCPUs (AMD EPYC, Intel Xeon).", "rev-vdW-DF2 relaxation in VASP, with the learned potential PET-MAD-S choosing the steps, 13 runs (59 to 97 atoms): 348 to 1,404 s each on 32 vCPUs (AMD EPYC, Intel Xeon).", "rev-vdW-DF2 relaxation in VASP, with the learned potential PET-MAD-S choosing the steps, 4 runs (42 atoms): 601 to 1,037 s each on 16 vCPUs (AMD EPYC, Intel Xeon).", "single points in VASP, in rev-vdW-DF2, optB88-vdW, BEEF-vdW, 4 runs (59 to 97 atoms): 318 to 583 s each on 32 vCPUs (AMD EPYC, Intel Xeon).", "single points in VASP, in r²SCAN+rVV10, 5 runs (42 to 97 atoms): 521 to 1,378 s each on 32 vCPUs (AMD EPYC, Intel Xeon).", "single points in VASP, in rev-vdW-DF2, with spin, 3 runs (59 to 97 atoms): 315 to 666 s each on 32 vCPUs (AMD EPYC, Intel Xeon).", "single points in VASP, in rev-vdW-DF2, optB88-vdW, BEEF-vdW (42 atoms): 570 s on 16 vCPUs (AMD EPYC).", "search over packings with the learned potential PET-MAD-S and D3, 6 runs (53 to 59 atoms): 231 to 356 s each on 16 vCPUs (AMD EPYC, Intel Xeon)."]}